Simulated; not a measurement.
{"material": "Cmcm ScGe₂(010) on Fdd2 Ag₂O₃(010)", "family": "metals on semiconductors and insulators", "design": {"substrate": "Ag2O3", "film": "ScGe2", "fit": 1}, "method": "One abrupt interface between two stoichiometric slabs in vacuum, at 0 K, with the film strained to the substrate. Indices are on the axes of each space group's standard setting. Each crystal was relaxed beforehand in r²SCAN+rVV10 in VASP. The learned potential PET-MAD ranked its faces and endings, and with D3 chose the arrangement, and but for magnetic metals and some other magnets set the film's thinning and inner displacements and each slab's far face, which DFT holds as they are. r²SCAN+rVV10 in our DFT code (PAW, 480 eV, dipole correction) relaxed up to 6 Å on each side of the interface, and the same atoms of each slab alone, for up to three pairs of endings. The values are those of the pair with the highest work of separation less the cost of its two cuts, which is the potential's less what the bare slabs gain in DFT. Band edges are those of the unstrained bulk crystals in HSE06, plus any spin–orbit shift from r²SCAN in VASP, lined up by the atoms' potentials in each slab's middle, and followed to the interface along any field there.", "check_against_measurements": {"summary": "The barriers were compared with published measurements on 249 pairs, whatever face was measured and with a pair's two barriers related by its measured gap, and were 0.45 eV off for electrons and 0.53 for holes (root mean square), with the largest misses on wide gaps. Their differences between two substrates under one metal beat predicting none, though for electrons only narrowly without the gaps of over 5 eV, but those between two metals on one substrate didn't: they were 0.44 eV off against 0.38, though 70% of those measured at 0.2 eV or more had the right sign. The works were compared with those of 62 pairs, mostly from liquid drops on ceramics or glass and then raised by 28% (the median by which the solid metals' calculated surface energies exceed their liquids' measured surface tensions), and were 0.76 J/m² too high on average, most of all on nitrides, SiC and diamond, and their differences were worse than predicting none (1.04 against 0.54 J/m²). The dipole is unchecked. Where two metals' barriers were calculated to differ by 0.65 eV or more, the measured difference was typically a third of that, so a ranking of metals is the calculation's, and may not hold in real contacts. The 25 electron barriers that were calculated at 0.6 eV or less, with 1.5 eV or more for holes, were 0.5 eV too low on average. About a fifth of the library was added after this comparison: most of its magnets, ordered alloys and semimetals, every crystal of over 24 atoms, and those with Pr, Nd or a noble gas. Eleven electron barriers with those metals, seven of them Cr's, were then 0.77 eV off, or 0.43 without Cr on BN, which was 2.2 eV too low. Three more were stopped unfinished.", "properties": {"electron barrier": {"bar": "missed, with an error in a change of substrate of 0.63 eV, against a bar of 0.40 and 1.31 for predicting no change", "least_change_taken_as_resolved": "0.65 eV"}, "hole barrier": {"bar": "missed, with an error in a change of substrate of 0.80 eV, against a bar of 0.40 and 1.71 for predicting no change", "least_change_taken_as_resolved": "0.8 eV"}}, "failed": {"a barrier's change between two metals on one substrate": "an error of 0.44 eV, against a bar of 0.40 and 0.38 for predicting no change", "work of separation": "an error in a change of 1.04 J/m², against a bar of 0.45 and 0.54 for predicting no change"}}, "known_limit": "Against measurements of liquid metals on crystals with a gap, this method's works of separation did worse than predicting no change. They are those of ideal, clean faces, and can be many times the measured ones, above all on diamond, SiC and nitrides. Our DFT code often warns that a k-mesh, which is shifted off Γ, lacks the crystal's symmetry. For 107 bulk crystals with that warning, the HSE06 gaps were within 0.1 eV of VASP's. Its effect on the slabs is untested.", "warnings": ["Nothing tests how far the two crystals would react in time, or whether this interface could be grown. Other faces, endings or oxygen contents can give very different values."], "caution": "Some of these results are doubtful; see the notes after them.", "substrate": {"formula": "Ag2O3", "space_group": "Fdd2", "lattice_lengths_A": [10.478, 12.9, 3.621], "face": "(010)", "cells_in_the_ending": 1, "outer_planes_before_relaxing": "O, Ag at 0.5 Å, O at 1.1 Å, Ag at 1.7 Å", "on_the_relaxed_bare_face": "each element's outermost atom lies at a depth of 0.0 Å for O and 0.5 Å for Ag", "hse06_gap_eV": 1.7, "r2scan_rvv10_gap_without_spin_orbit_coupling_eV": 0.71, "spin_orbit_coupling_included": true, "bare_ionisation_energy_eV": 7.61, "bare_electron_affinity_eV": 5.91}, "film": {"formula": "ScGe2", "space_group": "Cmcm", "lattice_lengths_A": [3.868, 14.955, 3.777], "face": "(010)", "cells_in_the_ending": 1, "outer_planes_before_relaxing": "Sc, Ge at 0.7 Å, Ge at 2.4 Å", "on_the_relaxed_bare_face": "each element's outermost atom lies at a depth of 0.0 Å for Ge and 1.2 Å for Sc", "note": "The lattice lengths are the unstrained crystal's, and the bare levels the strained film's.", "bare_work_function_eV": 4.06}, "fit": "4 cells of ScGe₂(010) on 3 of Ag₂O₃(010), with [001] along [103], in 56.9 Å² and 153 atoms; the film is strained by +0.8% and −3.4% in the plane and +1.4% along its normal", "values": {"electron_barrier_eV": 0.38, "hole_barrier_eV": 1.32, "work_of_separation_J_per_m2": 8.9, "shortest_distance_across_A": 1.82, "interface_dipole_eV": -2.23}, "standard_errors": {}, "definitions": {"electron_barrier_eV": "The substrate's conduction edge less the Fermi level.", "hole_barrier_eV": "The Fermi level less the substrate's valence edge.", "work_of_separation_J_per_m2": "The energy to part the interface into two relaxed slabs, with the film still strained.", "shortest_distance_across_A": "The shortest distance between an atom of the substrate and one of the film.", "interface_dipole_eV": "How far joining raises the film's levels against the substrate's, from where a common vacuum level puts them."}, "search": ["the learned potential PET-MAD, with D3's dispersion, relaxed 32 placings of 2 pairs of endings, and has a work of separation of 9.52 J/m² for this one", "Ag₂O₃ ends, before relaxing and in one cell of its face, in O, Ag at 0.5 Å, O at 1.1 Å, Ag at 1.7 Å", "ScGe₂ ends, before relaxing and in one cell of its face, in Sc, Ge at 0.7 Å, Ge at 2.4 Å"], "other_endings": [], "bonding": "shortest distance across 1.82 Å (Ge–O, the film's atom first); contacts within 1.17 times their covalent radii and 0.7 Å of both atoms' shortest: Ge–O 7.0 per nm² at 1.82–1.91 Å, Sc–O 26.4 per nm² at 1.84–2.34 Å", "structure": {"cell_A": [[-5.431, -5.239, 0.0], [5.431, -5.239, 0.0], [0.0, 0.0, 50.4]], "symbols": "O Ag O Ag O O Ag O Ag O O Ag O Ag O O Ag O Ag O O Ag O Ag O O Ag O Ag O O Ag O Ag O O Ag O Ag O O Ag O Ag O O Ag O Ag O O Ag O Ag O O Ag O Ag O O Ag O Ag O O Ag O Ag O O Ag O Ag O O Ag O Ag O O Ag O Ag O O Ag O Ag O O Ag O Ag O O Ag O Ag O O Ag O Ag O Ge Ge Sc Ge Ge Sc Ge Ge Sc Ge Ge Sc Ge Ge Sc Ge Ge Sc Ge Ge Sc Ge Ge Sc Ge Ge Sc Ge Ge Sc Ge Ge Sc Ge Ge Sc Ge Ge Sc Ge Ge Sc Ge Ge Sc Ge Ge Sc", "substrate_atoms": 105, "positions_from_the_learned_potential_A": [[0.8, -2.61, 6.81], [-0.58, -1.3, 7.28], [-0.21, -5.21, 7.56], [0.99, -3.8, 8.37], [-1.24, -2.46, 8.96], [1.39, -5.06, 9.97], [3.62, -6.48, 10.45], [0.55, -2.62, 11.08], [-1.83, -4.02, 11.66], [3.21, -5.42, 12.12], [-1.32, -2.8, 13.22], [2.72, -6.62, 13.68], [1.47, -5.24, 14.28], [-0.9, -3.86, 14.88], [0.49, -2.44, 15.34], [-0.41, -5.06, 16.44], [0.0, -1.24, 16.9], [-1.25, -2.62, 17.51], [0.0, -4.0, 18.11], [5.02, -5.42, 18.57], [0.49, -2.8, 19.67], [-0.9, -1.38, 20.13], [-0.34, -5.24, 20.73], [0.91, -3.86, 21.33], [-1.32, -2.44, 21.79], [1.4, -5.06, 22.89], [3.63, -6.44, 23.38], [0.59, -2.59, 24.23], [-1.36, -3.88, 24.43], [3.35, -5.45, 25.14], [-1.65, -2.43, 27.39], [1.62, -6.76, 26.13], [-0.52, -5.59, 28.37], [0.55, -4.06, 26.88], [0.24, -3.04, 29.8], [-1.01, -7.85, 6.81], [-2.39, -6.54, 7.28], [3.41, -5.21, 7.56], [-0.82, -9.04, 8.37], [2.38, -2.46, 8.96], [5.01, -5.06, 9.97], [-3.62, -6.48, 10.45], [-1.26, -7.86, 11.08], [1.79, -4.02, 11.66], [-4.03, -5.42, 12.12], [2.3, -2.8, 13.22], [0.91, -1.38, 13.68], [5.09, -5.24, 14.28], [2.72, -3.86, 14.88], [-1.32, -7.68, 15.34], [3.21, -5.06, 16.44], [-1.81, -6.47, 16.9], [2.37, -2.62, 17.51], [3.63, -4.0, 18.11], [-2.22, -5.42, 18.57], [-1.32, -8.04, 19.67], [-2.71, -6.62, 20.13], [3.28, -5.24, 20.73], [-0.9, -9.09, 21.33], [2.3, -2.44, 21.79], [5.02, -5.06, 22.89], [-3.62, -6.44, 23.38], [-1.2, -7.88, 24.08], [2.11, -3.9, 24.56], [-3.98, -5.45, 25.16], [2.21, -2.42, 27.49], [-0.11, -1.38, 26.23], [4.34, -5.33, 29.33], [3.32, -4.41, 27.16], [-1.26, -8.0, 29.72], [2.61, -7.85, 6.81], [1.23, -6.54, 7.28], [-3.83, -5.21, 7.56], [-2.63, -3.8, 8.37], [0.57, -7.7, 8.96], [-2.23, -5.06, 9.97], [-0.0, -6.48, 10.45], [2.36, -7.86, 11.08], [-0.02, -9.26, 11.66], [-0.41, -5.42, 12.12], [0.49, -8.04, 13.22], [-0.9, -6.62, 13.68], [-2.15, -5.24, 14.28], [0.91, -9.09, 14.88], [2.3, -7.68, 15.34], [-4.03, -5.06, 16.44], [1.81, -6.47, 16.9], [0.56, -7.86, 17.51], [-3.62, -4.0, 18.11], [1.4, -5.42, 18.57], [2.3, -8.04, 19.67], [0.91, -6.62, 20.13], [-3.96, -5.24, 20.73], [-2.71, -3.86, 21.33], [0.49, -7.68, 21.79], [-2.22, -5.06, 22.89], [0.06, -6.48, 23.37], [2.47, -7.85, 24.17], [0.13, -9.25, 24.64], [-0.24, -5.49, 25.15], [0.23, -8.58, 26.84], [-1.9, -6.81, 25.95], [-3.48, -4.86, 29.0], [-2.79, -4.25, 26.68], [1.68, -7.21, 29.85], [-0.16, -9.25, 43.59], [-2.89, -4.02, 43.58], [1.19, -7.94, 41.3], [-1.52, -7.94, 40.62], [-2.88, -4.02, 38.94], [-0.16, -9.25, 38.2], [-4.24, -5.33, 36.01], [1.19, -7.95, 35.96], [-0.21, -6.68, 33.77], [-0.25, -9.29, 32.54], [1.6, -7.95, 31.56], [0.4, -8.94, 28.73], [-2.87, -6.64, 43.59], [-0.17, -6.64, 43.58], [-1.52, -5.32, 41.3], [-4.24, -5.32, 40.62], [-0.16, -6.64, 38.94], [-2.88, -6.64, 38.2], [-1.52, -7.95, 36.01], [-1.53, -5.33, 35.96], [-2.92, -4.12, 33.84], [-2.85, -6.69, 32.58], [-1.91, -4.85, 31.32], [-2.34, -6.49, 28.77], [2.56, -6.64, 43.59], [-0.17, -1.4, 43.58], [3.91, -5.32, 41.3], [1.19, -5.32, 40.62], [-0.16, -1.4, 38.94], [2.55, -6.64, 38.2], [-1.52, -2.71, 36.01], [3.9, -5.33, 35.96], [2.55, -3.95, 33.69], [2.55, -6.63, 33.48], [3.5, -4.22, 30.6], [-1.6, -2.07, 29.19], [-0.16, -4.02, 43.59], [2.55, -4.02, 43.58], [1.19, -2.7, 41.3], [-1.52, -2.7, 40.62], [2.55, -4.02, 38.94], [-0.16, -4.02, 38.2], [1.2, -5.33, 36.01], [1.19, -2.71, 35.96], [-0.15, -1.34, 33.82], [-0.17, -4.09, 33.0], [0.54, -2.27, 31.43], [0.52, -5.15, 29.85]], "relaxed_positions_A": [[0.8, -2.61, 6.81], [-0.58, -1.3, 7.28], [-0.21, -5.21, 7.56], [0.99, -3.8, 8.37], [-1.24, -2.46, 8.96], [1.39, -5.06, 9.97], [3.62, -6.48, 10.45], [0.55, -2.62, 11.08], [-1.83, -4.02, 11.66], [3.21, -5.42, 12.12], [-1.32, -2.8, 13.22], [2.72, -6.62, 13.68], [1.47, -5.24, 14.28], [-0.9, -3.86, 14.88], [0.49, -2.44, 15.34], [-0.41, -5.06, 16.44], [0.0, -1.24, 16.9], [-1.25, -2.62, 17.51], [0.0, -4.0, 18.11], [5.02, -5.42, 18.57], [0.49, -2.8, 19.67], [-0.9, -1.38, 20.13], [-0.34, -5.24, 20.73], [0.91, -3.86, 21.33], [-1.32, -2.44, 21.79], [1.4, -5.06, 22.89], [3.63, -6.43, 23.38], [0.61, -2.6, 24.22], [-1.32, -3.86, 24.39], [3.42, -5.46, 25.16], [-1.74, -2.44, 27.37], [1.6, -6.73, 26.13], [-0.46, -5.57, 28.41], [0.49, -4.09, 26.94], [0.17, -3.04, 29.84], [-1.01, -7.85, 6.81], [-2.39, -6.54, 7.28], [3.41, -5.21, 7.56], [-0.82, -9.04, 8.37], [2.38, -2.46, 8.96], [5.01, -5.06, 9.97], [-3.62, -6.48, 10.45], [-1.26, -7.86, 11.08], [1.79, -4.02, 11.66], [-4.03, -5.42, 12.12], [2.3, -2.8, 13.22], [0.91, -1.38, 13.68], [5.09, -5.24, 14.28], [2.72, -3.86, 14.88], [-1.32, -7.68, 15.34], [3.21, -5.06, 16.44], [-1.81, -6.47, 16.9], [2.37, -2.62, 17.51], [3.63, -4.0, 18.11], [-2.22, -5.42, 18.57], [-1.32, -8.04, 19.67], [-2.71, -6.62, 20.13], [3.28, -5.24, 20.73], [-0.9, -9.09, 21.33], [2.3, -2.44, 21.79], [5.02, -5.06, 22.89], [-3.61, -6.44, 23.39], [-1.18, -7.88, 24.06], [2.1, -3.95, 24.6], [-4.01, -5.46, 25.16], [2.15, -2.35, 27.48], [-0.14, -1.45, 26.24], [4.37, -5.34, 29.21], [3.25, -4.38, 27.16], [-1.27, -7.98, 29.61], [2.61, -7.85, 6.81], [1.23, -6.54, 7.28], [-3.83, -5.21, 7.56], [-2.63, -3.8, 8.37], [0.57, -7.7, 8.96], [-2.23, -5.06, 9.97], [-0.0, -6.48, 10.45], [2.36, -7.86, 11.08], [-0.02, -9.26, 11.66], [-0.41, -5.42, 12.12], [0.49, -8.04, 13.22], [-0.9, -6.62, 13.68], [-2.15, -5.24, 14.28], [0.91, -9.09, 14.88], [2.3, -7.68, 15.34], [-4.03, -5.06, 16.44], [1.81, -6.47, 16.9], [0.56, -7.86, 17.51], [-3.62, -4.0, 18.11], [1.4, -5.42, 18.57], [2.3, -8.04, 19.67], [0.91, -6.62, 20.13], [-3.96, -5.24, 20.73], [-2.71, -3.86, 21.33], [0.49, -7.68, 21.79], [-2.22, -5.06, 22.89], [0.07, -6.48, 23.37], [2.49, -7.84, 24.14], [0.09, -9.27, 24.65], [-0.23, -5.52, 25.15], [0.19, -8.59, 26.76], [-1.91, -6.84, 25.95], [-3.41, -4.74, 28.95], [-2.83, -4.24, 26.58], [1.71, -7.18, 29.97], [-0.21, -9.27, 43.63], [-2.94, -4.04, 43.62], [1.14, -7.96, 41.34], [-1.57, -7.96, 40.66], [-2.93, -4.03, 38.98], [-0.21, -9.27, 38.24], [-4.29, -5.35, 36.05], [1.14, -7.97, 36.0], [-0.28, -6.72, 33.79], [-0.38, -9.37, 32.42], [1.55, -8.13, 31.55], [0.37, -8.95, 28.65], [-2.92, -6.65, 43.63], [-0.22, -6.66, 43.62], [-1.57, -5.34, 41.34], [-4.29, -5.34, 40.66], [-0.21, -6.65, 38.98], [-2.93, -6.65, 38.24], [-1.57, -7.97, 36.05], [-1.58, -5.35, 36.0], [-3.01, -4.15, 33.83], [-2.9, -6.73, 32.63], [-1.88, -4.96, 31.36], [-2.33, -6.41, 28.72], [2.51, -6.65, 43.63], [-0.22, -1.42, 43.62], [3.86, -5.34, 41.34], [1.14, -5.34, 40.66], [-0.21, -1.42, 38.98], [2.5, -6.65, 38.24], [-1.57, -2.73, 36.05], [3.85, -5.35, 36.0], [2.52, -4.0, 33.72], [2.54, -6.66, 33.43], [3.43, -4.2, 30.41], [-1.64, -2.08, 29.17], [-0.21, -4.03, 43.63], [2.49, -4.04, 43.62], [1.14, -2.72, 41.34], [-1.57, -2.72, 40.66], [2.5, -4.03, 38.98], [-0.21, -4.03, 38.24], [1.14, -5.35, 36.05], [1.14, -2.73, 36.0], [-0.18, -1.31, 33.84], [-0.22, -4.11, 33.06], [0.46, -2.24, 31.45], [0.56, -5.14, 29.91]], "largest_force_eV_per_A": 0.045}, "notes_on_the_results": {"warnings": ["The slab of Ag₂O₃ carries a field, by which its levels are put 0.15 eV lower at the interface than in its middle. The values are less sure for that.", "The joined cell has rearranged, moving an atom of O in Ag₂O₃ by 2.3 Å and an atom of Sc in ScGe₂ by 2.7 Å, and another search could end elsewhere.", "The crystals have begun to react or mix, and the values include that. These atoms have lost at least half of their shortest bonds to their own crystal, and are bonded to the other: 2 O of Ag₂O₃ (from Ag to Sc), 4 O of Ag₂O₃ (from Ag to Ge), 3 Sc of ScGe₂ (from Ge to O) and 1 Ge of ScGe₂ (from Sc to O).", "Alone, the slab of ScGe₂ has rearranged, moving an atom of Ge by 1.9 Å. Its bare levels are that slab's, and the work is measured against it."]}, "run_times": ["structure search with the learned potential PET-MAD and D3 (153 atoms): 333 s on 16 vCPUs (Intel Xeon).", "r²SCAN+rVV10 potentials and edges of a bulk crystal in our DFT code (10 atoms): 10 s on 16 vCPUs (Intel Xeon).", "HSE06 band edges of a bulk crystal in our DFT code (10 atoms): 29 s on 16 vCPUs (Intel Xeon).", "r²SCAN+rVV10 relaxation of a slab in our DFT code, 3 runs (48 to 153 atoms): 38 to 319 s each on 16 vCPUs (AMD EPYC, Intel Xeon).", "r²SCAN+rVV10 single point of a slab in our DFT code, 3 runs (48 to 153 atoms): 33 to 418 s each on 16 vCPUs (AMD EPYC)."]}